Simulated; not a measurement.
{"formula": "Sr7CaRh2O12", "space_group": "R32", "property": "a calculation that gave no result", "of": {"calculation": "magnetocrystalline anisotropy", "settings": {"functional": "r2SCAN", "self-consistent": false}}, "method": {"name": "magnetocrystalline anisotropy, for the crystal as relaxed in r²SCAN", "program": "dft"}, "notes": ["The remaining notes are on the crystal's structure and ground state.", "r²SCAN can choose the wrong magnetic order, or give one to a crystal that really has none."], "caution": "The crystal's structure or ground state is in some doubt; see the notes after the results.", "structure": {"cell": {"a": 9.723, "c": 11.646}, "sites": [["Sr", "3a", 0, 0, 0], ["Sr", "9d", 0.3672, 0, 0], ["Sr", "9e", 0.635, 0, 0.5], ["Ca", "3b", 0, 0, 0.5], ["Rh", "6c", 0, 0, 0.2536], ["O", "18f", 0.0252, 0.1828, 0.1523], ["O", "18f", 0.025, 0.8445, 0.6436]], "relaxed_in": "r²SCAN", "starting_structure": "a guess, made by putting other elements into another crystal's structure, and relaxing or resizing it with learned potentials"}, "ground_state": {"method": "r²SCAN", "program": "dft", "energy_above_hull_meV_per_atom": 2, "magnetic_order": "ferromagnetic"}, "notes_on_the_results": {"notes": ["The anisotropy is not settled, since second variation couldn't be solved, and self-consistent runs alone aren't made for an order of so low a symmetry. The finest k-mesh has 48 points, with a smearing of 0.05 eV.", "The remaining notes are on the crystal's structure and ground state.", "A distortion to a lower symmetry strains the crystal by up to 0.8% and shifts atoms by up to 0.04 Å, which is averaged out in the structure that is given.", "Without a U, the gap in r²SCAN of a compound with moments on an open d shell can be several times too narrow.", "The ground state leaves out spin–orbit coupling, which is strong on Rh, and can change or remove the moments, and with them the order and any gap."]}, "run_times": {"this_calculation": ["r²SCAN single point with force-theorem magnetic anisotropy, stopped by an error (22 atoms, 48 k-points, spin-polarised): 79 s on 16 vCPUs (AMD EPYC).", "r²SCAN single point (22 atoms, 48 k-points, spin-polarised): 33 s on 16 vCPUs (AMD EPYC).", "pymatgen, Ewald sums of magnetic dipoles: 1 s on 4 vCPUs (AMD EPYC).", "Together these used 30 vCPU-minutes."]}}